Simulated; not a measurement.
{"reaction": "TiH2F2 + AlH3 → TiH3F + AlH2F", "what": "Exchange of ligands in the gas: F on Ti changes places with H on the Al of AlH3.", "about": "One reaction of two uncharged molecules in the gas. The first is a precursor for atomic layer or chemical vapour deposition, a fragment of one or the product of its earlier exchanges, and the other a co-reactant, etchant, by-product or radical that it may meet. Such reactions run where doses overlap, and are only analogues of those on a surface. The reaction was listed by rule, so the same pair may react faster in another way, and its molecules may never have been made. Each is taken as a monomer, though some, such as BH3 and many of Al's, dimerise. Formulas show which atoms are joined, and no multiple bonds.", "method": {"program": "PySCF 2.15.1, in Gaussian basis sets with density fitting. Elements beyond Kr have scalar-relativistic core potentials, and lighter ones no relativity.", "search": "The learned potential OrbMol-v2 searched each molecule's shapes, conformers and spins. It sought the path from random guesses with the bonds half made, and by drawing the free molecules together, and followed each saddle down on both sides. Isomers of one complex are taken to interconvert freely.", "structures": "The lowest few forms of each molecule and the lowest path's saddles were relaxed in ωB97X-D3(BJ), in def2-TZVP with def2-SVP on C and H. So were that path's intermediates, and the reactants' complex and the deepest one where the potential binds them by over 34 kJ/mol, in one whole spin. That functional also gave the harmonic vibrations (by finite differences), the dipoles, the Mayer bond orders and the Hirshfeld charges, whose free atoms are spherical, spin-restricted Hartree–Fock ones.", "energies": "Single points on those structures in def2-TZVPD, with no counterpoise correction. ωB97M-V is the main method, and each molecule has the spin that is lowest in it. Open shells are unrestricted, and so is a singlet saddle, pair's complex or molecule with a partly filled d shell, where ωB97X-D3(BJ) finds that lower. Those states were tested for stability only in that functional, from which the others start. The d⁰ molecules of Cr, Ru and Os were tested too, unless a doubt says otherwise, but are taken as open shells only where all four functionals prefer that by 8 kJ/mol or more, since exact exchange favours it. Other singlet molecules are restricted and untested. r²SCAN has no exact exchange, and usually puts barriers too low. Spin–orbit coupling is left out, but for the levels of free O, OH and halogen atoms, which are from separate first-order PBE0 runs in our DFT code.", "CCSD(T)": "On restricted Hartree–Fock orbitals with a frozen core, in def2-TZVPP, plus MP2's change on going to def2-QZVPP. It isn't extrapolated to a complete basis. Transition metals' outer s and p shells, and the d shells of Ga to Br and In to I, are correlated in these valence bases with no counterpoise correction, which overbinds their saddles and complexes (by up to 26 kJ/mol, or 39%, in a few tests in MP2).", "thermal_terms": "Ideal gases at 1 bar, of rigid rotors with unscaled harmonic vibrations, each in one conformer. The entropy of modes under about 100 cm⁻¹ is damped by Grimme's formula. All the methods share these terms.", "rates": "Transition-state theory from the free reactants over each saddle, with Eckart's tunnelling. That is in series with their meeting, as hard spheres 5 Å across, and with the products' parting, by detailed balance with such a meeting (or for a single product, with its falling apart at kT/h). They're forward rates, in the limit of high pressure, with any complex in a steady state. An error of 10 kJ/mol changes one eightfold at 300 °C. The shared entropies' error can be tenfold too, and isn't in the spread."}, "known_errors": ["Against measurements on small molecules, ωB97M-V missed three of our five marks. Its reaction enthalpies are off by 7 kJ/mol on average (8%) in 27 cases with no transition metal, which passed, and by 20 (24%) in 14 with one, which missed. Its 16 rates of abstraction are off threefold on average, which passed. Its 12 other rates are off twentyfold, and their changes between like cases by 106%, which missed. The worst are its only two of transition metals: Ti(NMe2)4 with NH3 is ten million times too slow, for no known reason, and Fe(CO)4 with H2, which changes spin, 20,000 times too fast. Its 20 activation energies are off by 7 kJ/mol (42%), which missed. In that order CCSD(T), which lacks that Ti case, is off by 6%, 16%, elevenfold, eightfold and 21%. Four more cases have no calculated rate. Nearly all the rates are of silanes and germanes, and none is of Mo, W, Ru, Rh or Ir, nor of an exchange between centres, a silylation, an addition to an oxo or a transfer of O.", "In 47 random cases with a rate, most of them small, a separate search from other random starts gave one over ten times higher in 1 (2%), by 300,000 times, and over ten times lower in 2.", "DFT refines only the potential's lowest saddle for a stage, unless that fails. "], "molecules": {"TiH2F2": {"spin": "singlet", "reacting_bonds": ["Ti–F 1.74 Å, order 0.98"], "dipole_D": 0.52, "symmetry_number": 2}, "AlH3": {"spin": "singlet", "reacting_bonds": ["Al–H 1.59 Å, order 0.95"], "charges_e": ["Al +0.49"], "dipole_D": 0.0, "symmetry_number": 6}, "TiH3F": {"spin": "singlet", "reacting_bonds": ["Ti–H 1.69 Å, order 0.97"], "dipole_D": 0.71, "symmetry_number": 3}, "AlH2F": {"spin": "singlet", "reacting_bonds": ["Al–F 1.66 Å, order 1.08"], "charges_e": ["Al +0.61"], "dipole_D": 1.37, "symmetry_number": 2}}, "reaction_enthalpy_at_298_K_kJ_mol": {"ωB97M-V": 42.2, "PW6B95-D3(BJ)": 45.3, "PBE0-D3(BJ)": 50.1, "r²SCAN-D4": 53.4, "CCSD(T)": 43.6, "range": "11.2 kJ/mol, 24% of their mean size", "signs": "agree"}, "of_which_zero_point_kJ_mol": -0.3, "reaction_entropy_at_298_K_J_mol_K": 8.4, "ωB97M-V_reaction_free_energy_at_1_bar_kJ_mol": {"100 °C": 39.0, "200 °C": 38.1, "300 °C": 37.2, "400 °C": 36.3}, "paths": [{"whole_spin": "singlet", "tries": 64, "path": "The lowest found. A lower one may exist.", "stages": [{"no_barrier": "On the potential the free reactants can fall together into the products' complex with no barrier. ωB97X-D3(BJ) single points at 17 places on that approach, from +0 to -145 kJ/mol over those molecules in their lowest spins, show none over 4 kJ/mol, though one between two of them wouldn't show, and that functional and basis tend to bind more than ωB97M-V does."}], "lowest_complexes_found": [{"what": "the reactants' complex", "enthalpy_over_the_free_reactants_at_298_K_kJ_mol": {"ωB97M-V": -138.7, "PW6B95-D3(BJ)": -150.9, "PBE0-D3(BJ)": -157.2, "r²SCAN-D4": -160.3, "range": "21.6 kJ/mol, 14% of their mean size", "signs": "agree"}, "entropy_at_298_K_J_mol_K": -141.5, "parting": ["Ti–F 1.75 Å, order 0.99", "Al–H 1.73 Å, order 0.43"], "forming": ["Ti–H 1.80 Å, order 0.51", "Al–F 3.82 Å, order 0.00"], "other_bonds_between_the_two": ["Ti–Al 2.74 Å, order 0.45", "H–Al 1.72 Å, order 0.47"], "charge_on_the_first_reactants_atoms_e": -0.04}]}], "rates": {"no_saddle": "The methods enter only by the reaction's free energy, so their agreement says nothing of the rate's error.", "°C": [100, 200, 300, 400], "log10_rate_constant_cm3_per_molecule_and_s": {"ωB97M-V": [-14.8, -13.5, -12.7, -12.1], "PW6B95-D3(BJ)": [-15.3, -13.9, -13.0, -12.3], "PBE0-D3(BJ)": [-15.9, -14.4, -13.4, -12.7], "r²SCAN-D4": [-16.4, -14.8, -13.7, -12.9], "CCSD(T)": [-15.1, -13.7, -12.8, -12.2], "range": [1.6, 1.3, 1.0, 0.8]}, "ωB97M-V_log10_chance_per_collision": [-5.5, -4.3, -3.4, -2.9], "ωB97M-V_limited_at_300_°C_by": "the products' parting, so this is only a ceiling, and the need to line up can make the real rate far lower"}, "doubts": ["Some of these results are doubtful; see the notes after them."], "notes_on_the_results": {"doubts": ["At 100 °C and 1 bar a complex's free energy in ωB97M-V is 86 kJ/mol under both the free reactants' and the products'. So once collisions have cooled it the pair can be held there, and the products may come far more slowly than this rate, which counts only free reactants."]}, "run_times": ["search over shapes, conformers and spins, with the learned potential OrbMol-v2, 4 runs (4 to 5 atoms): 10 to 27 s each on 4 vCPUs (AMD EPYC, Intel Xeon).", "ωB97X-D3(BJ) relaxations and vibrations, and single points in four functionals, in PySCF, 4 runs (4 to 5 atoms): 15 to 69 s each on 4 vCPUs (AMD EPYC).", "search for a reaction's path, with the learned potential OrbMol-v2 (9 atoms): 160 s on 16 vCPUs (AMD EPYC).", "ωB97X-D3(BJ) single points along a path, in PySCF (9 atoms): 87 s on 8 vCPUs (AMD EPYC).", "ωB97X-D3(BJ) relaxation of a complex, its vibrations, and single points in four functionals, in PySCF (9 atoms): 198 s on 8 vCPUs (AMD EPYC).", "CCSD(T) in a triple-zeta basis, and MP2 in that and a quadruple-zeta one, in PySCF, 4 runs (4 to 5 atoms): 7 to 105 s each on 4 vCPUs (AMD EPYC)."]}